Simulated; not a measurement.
{"formula": "VGe2", "space_group": "P6_422", "property": "magnetic ground state among collinear orders", "method": {"name": "r²SCAN", "program": "dft", "known_error": "On metals of V to Ni other than oxides and halides in our tests, it told rightly whether a magnet has a net moment or is an antiferromagnet in 82 of 96, made strong magnets' net moments 14% too large on average, and gave moments to 13 of 22 that have no magnetic order. Its competing phases and elements may have used one too. Put on one zero, their energies agreed within 0.13 meV per atom in nine of ten, but about one magnetic run in fifty ended in another state."}, "notes": ["The moments are spins alone, and a site's is that within a sphere whose radius is about 0.4 of its atom's shortest bond.", "The polarisation is averaged over about 0.1 eV.", "Moments that are too large can reverse the polarisation's sign, as they do in iron.", "In our tests r²SCAN made most magnetic metals' net moments too large, a few by over half. A weak moment can be several times too large, and even a large one may not be real."], "caution": "Some of these results are doubtful; see the notes after them.", "values": {"magnetic_order": "ferromagnetic", "kind_of_order_is_decided_in_this_method": true, "net_moment_μB_per_formula_unit": 0.41, "magnetisation_T": 0.11, "site_moments_μB": {"V": 0.43}, "spin_polarisation_at_fermi_level_percent": 34, "list_of_orders": [{"order": "parallel spins", "energy_meV_per_magnetic_atom": 0}, {"order": "spins opposed in 1/3 of the V–V pairs at 3.24 Å, none at 4.78 Å and all at 6.58 Å", "energy_meV_per_magnetic_atom": 8.5}, {"order": "spins opposed in 2/3 of the V–V pairs at 4.78 Å and none at 6.58 Å (0.6 μB on only 1/3 of the V)", "energy_meV_per_magnetic_atom": 8.9}, {"order": "spins opposed in 2/3 of the V–V pairs at 3.24 Å, none at 4.78 Å and none at 6.58 Å (0.3 μB on V)", "energy_meV_per_magnetic_atom": 10.1}]}, "structure": {"cell": {"a": 4.775, "c": 6.582}, "sites": [["V", "3c", 0.5, 0, 0], ["Ge", "6i", 0.1662, 0.3324, 0]], "relaxed_in": "r²SCAN", "starting_structure": "a guess, made by putting other elements into another crystal's structure, and relaxing or resizing it with learned potentials"}, "ground_state": {"method": "r²SCAN", "program": "dft", "energy_above_hull_meV_per_atom": 95}, "notes_on_the_results": {"notes": ["By their coarse meshes of k-points, the list's energies can be several meV off.", "Learned potentials relaxed some other structures of this formula and put them higher, and DFT didn't calculate them, so one may still be lower.", "DFT often gives a metal weak moments that the real one lacks, so this one's may not be real.", "This is the lowest state found from nine collinear starts. The list's distances and energies, per V, are from rougher runs with fewer k-points, on the structure relaxed from parallel spins. With the two compared states relaxed and with the full k-points, the best other state lies 6.9 meV per V higher. The list leaves out further states, from +10.3 up."]}}